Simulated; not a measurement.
{"reaction": "SiH3N(CH3)2 + NH2 → SiH3N(CH2)(CH3) + NH3", "what": "Abstraction in the gas: NH2 takes H from C.", "about": "One reaction of two uncharged molecules in the gas. The first is a precursor for atomic layer or chemical vapour deposition, a fragment of one or the product of its earlier exchanges, and the other a co-reactant, etchant, by-product or radical that it may meet. Such reactions run where doses overlap, and are only analogues of those on a surface. The reaction was listed by rule, so the same pair may react faster in another way, and its molecules may never have been made. Each is taken as a monomer, though some, such as BH3 and many of Al's, dimerise. Formulas show which atoms are joined, and no multiple bonds.", "method": {"program": "PySCF 2.15.1, in Gaussian basis sets with density fitting. Elements beyond Kr have scalar-relativistic core potentials, and lighter ones no relativity.", "search": "The learned potential OrbMol-v2 searched each molecule's shapes, conformers and spins. It sought the path from random guesses with the bonds half made, and by drawing the free molecules together, and followed each saddle down on both sides. Isomers of one complex are taken to interconvert freely.", "structures": "The lowest few forms of each molecule and the lowest path's saddles were relaxed in ωB97X-D3(BJ), in def2-TZVP with def2-SVP on C and H. So were that path's intermediates, and the reactants' complex and the deepest one where the potential binds them by over 34 kJ/mol, in one whole spin. That functional also gave the harmonic vibrations (by finite differences), the dipoles, the Mayer bond orders and the Hirshfeld charges, whose free atoms are spherical, spin-restricted Hartree–Fock ones.", "energies": "Single points on those structures in def2-TZVPD, with no counterpoise correction. ωB97M-V is the main method, and each molecule has the spin that is lowest in it. Open shells are unrestricted, and so is a singlet saddle, pair's complex or molecule with a partly filled d shell, where ωB97X-D3(BJ) finds that lower. Those states were tested for stability only in that functional, from which the others start. The d⁰ molecules of Cr, Ru and Os were tested too, unless a doubt says otherwise, but are taken as open shells only where all four functionals prefer that by 8 kJ/mol or more, since exact exchange favours it. Other singlet molecules are restricted and untested. r²SCAN has no exact exchange, and usually puts barriers too low. Spin–orbit coupling is left out, but for the levels of free O, OH and halogen atoms, which are from separate first-order PBE0 runs in our DFT code.", "CCSD(T)": "On restricted Hartree–Fock orbitals with a frozen core, in def2-TZVPP, plus MP2's change on going to def2-QZVPP. It isn't extrapolated to a complete basis. Transition metals' outer s and p shells, and the d shells of Ga to Br and In to I, are correlated in these valence bases with no counterpoise correction, which overbinds their saddles and complexes (by up to 26 kJ/mol, or 39%, in a few tests in MP2).", "thermal_terms": "Ideal gases at 1 bar, of rigid rotors with unscaled harmonic vibrations, each in one conformer. The entropy of modes under about 100 cm⁻¹ is damped by Grimme's formula. All the methods share these terms.", "rates": "Transition-state theory from the free reactants over each saddle, with Eckart's tunnelling. That is in series with their meeting, as hard spheres 5 Å across, and with the products' parting, by detailed balance with such a meeting (or for a single product, with its falling apart at kT/h). They're forward rates, in the limit of high pressure, with any complex in a steady state. An error of 10 kJ/mol changes one eightfold at 300 °C. The shared entropies' error can be tenfold too, and isn't in the spread."}, "known_errors": ["Against measurements on small molecules, ωB97M-V missed three of our five marks. Its reaction enthalpies are off by 7 kJ/mol on average (8%) in 27 cases with no transition metal, which passed, and by 20 (24%) in 14 with one, which missed. Its 16 rates of abstraction are off threefold on average, which passed. Its 12 other rates are off twentyfold, and their changes between like cases by 106%, which missed. The worst are its only two of transition metals: Ti(NMe2)4 with NH3 is ten million times too slow, for no known reason, and Fe(CO)4 with H2, which changes spin, 20,000 times too fast. Its 20 activation energies are off by 7 kJ/mol (42%), which missed. In that order CCSD(T), which lacks that Ti case, is off by 6%, 16%, elevenfold, eightfold and 21%. Four more cases have no calculated rate. Nearly all the rates are of silanes and germanes, and none is of Mo, W, Ru, Rh or Ir, nor of an exchange between centres, a silylation, an addition to an oxo or a transfer of O.", "In 47 random cases with a rate, most of them small, a separate search from other random starts gave one over ten times higher in 1 (2%), by 300,000 times, and over ten times lower in 2.", "DFT refines only the potential's lowest saddle for a stage, unless that fails. "], "molecules": {"SiH3N(CH3)2": {"spin": "singlet", "reacting_bonds": ["C–H 1.11 Å, order 0.96"], "charges_e": ["C -0.06"], "dipole_D": 1.06, "symmetry_number": 1}, "NH2": {"spin": "doublet", "dipole_D": 1.95, "symmetry_number": 2}, "SiH3N(CH2)(CH3)": {"spin": "doublet", "dipole_D": 0.97, "symmetry_number": 1}, "NH3": {"spin": "singlet", "reacting_bonds": ["N–H 1.01 Å, order 1.00"], "charges_e": ["N -0.33"], "dipole_D": 1.7, "symmetry_number": 3}}, "reaction_enthalpy_at_298_K_kJ_mol": {"ωB97M-V": -65.8, "PW6B95-D3(BJ)": -67.9, "PBE0-D3(BJ)": -65.9, "r²SCAN-D4": -65.3, "CCSD(T)": -63.1, "range": "4.8 kJ/mol, 7% of their mean size", "signs": "agree"}, "of_which_zero_point_kJ_mol": 3.4, "reaction_entropy_at_298_K_J_mol_K": 9.6, "ωB97M-V_reaction_free_energy_at_1_bar_kJ_mol": {"100 °C": -69.4, "200 °C": -70.5, "300 °C": -71.7, "400 °C": -72.9}, "paths": [{"whole_spin": "doublet", "tries": 224, "path": "The lowest found. A lower one may exist.", "stages": [{"saddle_between": "the reactants' complex and the products' complex, by descents on the potential, whose saddle is like this one", "imaginary_mode_cm-1": "1377i", "enthalpy_over_the_free_reactants_at_298_K_kJ_mol": {"ωB97M-V": 16.2, "PW6B95-D3(BJ)": 3.9, "PBE0-D3(BJ)": -2.7, "r²SCAN-D4": -11.0, "CCSD(T)": 20.4, "range": "31.4 kJ/mol, 290% of their mean size", "signs": "differ"}, "of_which_zero_point_kJ_mol": -1.8, "entropy_at_298_K_J_mol_K": -130.1, "parting": ["C–H 1.25 Å, order 0.66"], "forming": ["N–H 1.40 Å, order 0.40"], "charge_on_the_first_reactants_atoms_e": 0.1, "spin_on_them": 0.42, "structure_Å": "C 0.00 0.00 0.00; H 0.84 0.71 0.09; H -0.44 -0.13 1.00; H 0.41 -0.97 -0.34; N -1.00 0.52 -0.92; C -0.52 0.77 -2.23; H -0.21 -0.31 -2.78; H -1.27 1.26 -2.87; H 0.43 1.34 -2.24; Si -2.67 0.14 -0.69; H -2.98 0.29 0.76; H -3.04 -1.25 -1.09; H -3.47 1.08 -1.51; N 0.03 -1.59 -3.31; H 0.35 -1.30 -4.24; H -0.95 -1.85 -3.46"}]}], "rates": {"°C": [100, 200, 300, 400], "log10_rate_constant_cm3_per_molecule_and_s": {"ωB97M-V": [-15.1, -14.7, -14.4, -14.1], "PW6B95-D3(BJ)": [-13.5, -13.4, -13.3, -13.2], "PBE0-D3(BJ)": [-13.0, -13.0, -13.0, -12.9], "r²SCAN-D4": [-11.8, -12.0, -12.1, -12.2], "CCSD(T)": [-15.6, -15.1, -14.7, -14.4], "range": [3.8, 3.1, 2.6, 2.2]}, "ωB97M-V_log10_chance_per_collision": [-5.9, -5.5, -5.3, -5.0], "ωB97M-V_limited_at_300_°C_by": "a saddle", "ωB97M-V_tunnelling_factor_at_the_highest_saddle": [3.1, 2.1, 1.6, 1.4]}, "run_times": ["search over shapes, conformers and spins, with the learned potential OrbMol-v2, 4 runs (3 to 13 atoms): 9 to 25 s each on 4 vCPUs (AMD EPYC).", "ωB97X-D3(BJ) relaxations and vibrations, and single points in four functionals, in PySCF, 4 runs (3 to 13 atoms): 12 to 505 s each on 4 vCPUs (AMD EPYC).", "search for a reaction's path, with the learned potential OrbMol-v2, 2 runs (16 atoms): 251 to 253 s each on 16 vCPUs (AMD EPYC).", "ωB97X-D3(BJ) saddle search and vibrations, and single points in four functionals, in PySCF (16 atoms): 648 s on 8 vCPUs (AMD EPYC).", "CCSD(T) in a triple-zeta basis, and MP2 in that and a quadruple-zeta one, in PySCF (16 atoms): 2,856 s on 16 vCPUs (AMD EPYC).", "CCSD(T) in a triple-zeta basis, and MP2 in that and a quadruple-zeta one, in PySCF, 2 runs (12 to 13 atoms): 349 to 1,474 s each on 8 vCPUs (AMD EPYC).", "CCSD(T) in a triple-zeta basis, and MP2 in that and a quadruple-zeta one, in PySCF, 2 runs (3 to 4 atoms): 8 to 11 s each on 4 vCPUs (AMD EPYC)."]}